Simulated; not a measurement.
{"material": "Fm-3m KF(100) on Pm-3m TlCl(100)", "family": "junctions of semiconductors and insulators", "design": {"substrate": "TlCl", "film": "KF", "fit": 1}, "method": "One abrupt interface between two stoichiometric slabs in vacuum, at 0 K, with the film strained to the substrate. Indices are on the axes of each space group's standard setting. Each crystal was relaxed beforehand in r²SCAN+rVV10 in VASP. The learned potential PET-MAD ranked its faces and endings, and with D3 chose the arrangement, and but for magnetic metals and some other magnets set the film's thinning and inner displacements and each slab's far face, which DFT holds as they are. r²SCAN+rVV10 in our DFT code (PAW, 480 eV, dipole correction) relaxed up to 6 Å on each side of the interface, and the same atoms of each slab alone, for up to three pairs of endings. The values are those of the pair with the highest work of separation less the cost of its two cuts, which is the potential's less what the bare slabs gain in DFT. Band edges are those of the unstrained bulk crystals in HSE06, plus any spin–orbit shift, lined up by the atoms' potentials in each slab's middle, and followed to the interface along any field there. The spin–orbit shifts of TlCl are HSE06's own, on that build. They're how far the whole zone's edges move, against the mean potential, when the coupling is turned on.", "check_against_measurements": {"summary": "The valence offsets were compared with published measurements on 103 pairs, whatever face was measured, and the conduction offsets on 40, many of them derived from measured gaps. They were 0.91 and 0.93 eV off (root mean square). Half of the valence offsets were within 0.38 eV, but 19 missed by over 1 eV, and the worst by 3.9 eV. Sorted afterwards, those with a face that is said to be made neutral by a partly filled plane, or with a warning of a field, did no better than predicting no change, and those with a gap of over 6 eV were about 1.2 eV off. The work and the dipole are unchecked. About a fifth of the library was added after this comparison: most of its magnets, ordered alloys and semimetals, every crystal of over 24 atoms, and those with Pr, Nd or a noble gas.", "properties": {"valence offset": {"bar": "missed, with a mean error in a change of 0.92 eV, against a bar of 0.35 and 1.76 for predicting no change", "least_change_taken_as_resolved": "0.95 eV"}, "conduction offset": {"bar": "missed, with a mean error in a change of 0.70 eV, against a bar of 0.35 and 1.42 for predicting no change", "least_change_taken_as_resolved": "0.95 eV"}}}, "known_limit": "Our DFT code often warns that a k-mesh, which is shifted off Γ, lacks the crystal's symmetry. For 107 bulk crystals with that warning, the HSE06 gaps were within 0.1 eV of VASP's. Its effect on the slabs is untested.", "warnings": ["Nothing tests how far the two crystals would react in time, or whether this interface could be grown. Other faces, endings or oxygen contents can give very different values."], "caution": "Some of these results are doubtful; see the notes after them.", "substrate": {"formula": "TlCl", "space_group": "Pm-3m", "lattice_lengths_A": [3.796, 3.796, 3.796], "face": "(100)", "cells_in_the_ending": 2, "outer_planes_before_relaxing": "Tl, Cl₂ at 1.9 Å", "on_the_relaxed_bare_face": "each element's outermost atom lies at a depth of 0.0 Å for Tl and 1.5 Å for Cl", "hse06_gap_eV": 2.22, "r2scan_rvv10_gap_without_spin_orbit_coupling_eV": 2.37, "spin_orbit_coupling_included": true, "bare_ionisation_energy_eV": 5.14, "bare_electron_affinity_eV": 2.92}, "film": {"formula": "KF", "space_group": "Fm-3m", "lattice_lengths_A": [5.277, 5.277, 5.277], "face": "(100)", "cells_in_the_ending": 1, "outer_planes_before_relaxing": "KF, KF at 2.6 Å", "on_the_relaxed_bare_face": "each element's outermost atom lies at a depth of 0.0 Å for K and 0.0 Å for F", "note": "The lattice lengths are the unstrained crystal's, and the bare levels the strained film's.", "hse06_gap_eV": 8.4, "r2scan_rvv10_gap_without_spin_orbit_coupling_eV": 6.93, "spin_orbit_coupling_included": false, "bare_ionisation_energy_eV": 7.76, "bare_electron_affinity_eV": -0.64}, "fit": "2 cells of KF(100) on 2 of TlCl(100), with [010] along [011], in 28.8 Å² and 48 atoms; the film is strained by +1.7% and +1.7% in the plane and −0.4% along its normal", "values": {"valence_offset_eV": -2.92, "conduction_offset_eV": 3.26, "work_of_separation_J_per_m2": 0.2, "shortest_distance_across_A": 2.78, "interface_dipole_eV": -0.29, "alignment": "straddling (type I), with the lower conduction edge in TlCl and the higher valence edge in TlCl"}, "standard_errors": {}, "definitions": {"valence_offset_eV": "The film's valence edge less the substrate's.", "conduction_offset_eV": "The film's conduction edge less the substrate's.", "work_of_separation_J_per_m2": "The energy to part the interface into two relaxed slabs, with the film still strained.", "shortest_distance_across_A": "The shortest distance between an atom of the substrate and one of the film.", "interface_dipole_eV": "How far joining raises the film's levels against the substrate's, from where a common vacuum level puts them."}, "search": ["the learned potential PET-MAD, with D3's dispersion, relaxed 32 placings, and has a work of separation of 0.21 J/m² for this one", "TlCl(100) is made neutral by a partly filled outer plane, and ends, before relaxing and in 2 cells of its face, in Tl, Cl₂ at 1.9 Å", "KF ends, before relaxing and in one cell of its face, in KF, KF at 2.6 Å"], "other_endings": [], "bonding": "shortest distance across 2.78 Å (F–Tl, the film's atom first); contacts within 1.17 times their covalent radii and 0.7 Å of both atoms' shortest: none", "structure": {"cell_A": [[3.796, 3.796, 0.0], [-3.796, 3.796, 0.0], [0.0, 0.0, 50.4]], "symbols": "Tl Cl Cl Tl Tl Cl Cl Tl Tl Cl Cl Tl Tl Cl Cl Tl Tl Cl Cl Tl K F K F K F K F K F K F K F K F K F K F K F K F K F K F", "substrate_atoms": 20, "positions_from_the_learned_potential_A": [[-3.79, 3.79, 6.81], [-1.9, 5.69, 8.31], [-1.89, 1.91, 8.31], [3.79, 3.8, 10.53], [0.0, 3.8, 9.99], [-1.9, 5.69, 12.21], [1.9, 5.69, 12.21], [0.0, 0.0, 14.1], [-0.0, 3.8, 14.1], [-1.9, 5.69, 16.0], [1.9, 5.69, 16.0], [0.0, 0.0, 17.9], [-0.0, 3.8, 17.9], [-1.9, 5.69, 19.81], [1.89, 5.7, 19.82], [3.78, 3.8, 22.06], [-0.02, 3.79, 21.5], [1.88, 1.88, 23.72], [1.87, 5.71, 23.72], [-0.04, 3.81, 25.1], [1.68, 5.78, 43.59], [3.57, 3.88, 43.56], [3.58, 3.89, 40.95], [1.68, 5.79, 40.97], [1.68, 5.78, 38.32], [3.57, 3.89, 38.32], [3.57, 3.89, 35.7], [1.68, 5.78, 35.7], [1.68, 5.78, 33.07], [3.57, 3.89, 33.07], [3.58, 3.89, 30.44], [1.67, 5.79, 30.41], [1.68, 5.79, 27.79], [3.58, 3.89, 27.83], [1.68, 1.99, 43.59], [-0.22, 3.88, 43.56], [-0.21, 3.89, 40.95], [1.68, 1.99, 40.97], [1.68, 1.99, 38.32], [-0.22, 3.89, 38.32], [-0.22, 3.89, 35.7], [1.68, 1.99, 35.7], [1.68, 1.99, 33.07], [-0.22, 3.89, 33.07], [-0.22, 3.9, 30.47], [1.67, 2.0, 30.41], [1.68, 1.98, 27.78], [-0.23, 3.89, 27.84]], "relaxed_positions_A": [[-3.79, 3.79, 6.81], [-1.9, 5.69, 8.31], [-1.89, 1.91, 8.31], [3.79, 3.8, 10.53], [0.0, 3.8, 9.99], [-1.9, 5.69, 12.21], [1.9, 5.69, 12.21], [0.0, 0.0, 14.1], [0.0, 3.8, 14.1], [-1.9, 5.69, 16.0], [1.9, 5.69, 16.0], [0.0, 0.0, 17.9], [0.0, 3.8, 17.9], [-1.91, 5.69, 19.82], [1.89, 5.7, 19.82], [3.77, 3.8, 22.03], [-0.02, 3.8, 21.49], [1.88, 1.9, 23.71], [1.87, 5.71, 23.71], [-0.05, 3.81, 25.07], [1.68, 5.78, 43.56], [3.58, 3.88, 43.54], [3.59, 3.89, 40.93], [1.68, 5.79, 40.94], [1.68, 5.78, 38.3], [3.58, 3.89, 38.3], [3.58, 3.89, 35.67], [1.68, 5.78, 35.67], [1.68, 5.78, 33.05], [3.58, 3.89, 33.05], [3.58, 3.89, 30.42], [1.68, 5.79, 30.4], [1.69, 5.79, 27.76], [3.58, 3.89, 27.85], [1.68, 1.99, 43.56], [-0.22, 3.88, 43.54], [-0.21, 3.89, 40.93], [1.68, 1.99, 40.94], [1.68, 1.99, 38.3], [-0.22, 3.89, 38.3], [-0.22, 3.89, 35.67], [1.68, 1.99, 35.67], [1.68, 1.99, 33.05], [-0.22, 3.89, 33.05], [-0.22, 3.89, 30.44], [1.68, 1.99, 30.4], [1.69, 1.98, 27.76], [-0.22, 3.89, 27.84]], "largest_force_eV_per_A": 0.048}, "notes_on_the_results": {"warnings": ["TlCl's bare levels, and so the dipole, are those of its partly filled plane, and may be far from a real surface's. So may the line-up, where the crystals hardly bond.", "The comparison with measurements had no search of the whole zone, and took every spin–orbit shift from r²SCAN, so it doesn't test how the edges of TlCl are found here."]}, "run_times": ["structure search with the learned potential PET-MAD and D3 (48 atoms): 84 s on 16 vCPUs (AMD EPYC).", "r²SCAN+rVV10 potentials and edges of a bulk crystal in our DFT code, 2 runs (2 atoms): 4 to 5 s each on 16 vCPUs (AMD EPYC).", "HSE06 band edges of a bulk crystal in our DFT code, 2 runs (2 atoms): 4 to 5 s each on 16 vCPUs (AMD EPYC).", "r²SCAN+rVV10 relaxation of a slab in our DFT code, 3 runs (20 to 48 atoms): 18 to 145 s each on 16 vCPUs (AMD EPYC, Intel Xeon).", "r²SCAN+rVV10 single point of a slab in our DFT code, 3 runs (20 to 48 atoms): 12 to 62 s each on 16 vCPUs (AMD EPYC).", "HSE06 band edges of TlCl, at listed points and over the zone, in our DFT code (2 atoms): 6 s on 16 vCPUs (AMD EPYC).", "HSE06 band edges of TlCl over the zone, without and with spin–orbit coupling, each started from r²SCAN, in our DFT code (2 atoms): 19 s on 16 vCPUs (Intel Xeon).", "HSE06 band edges of KF, at listed points and over the zone, in our DFT code (2 atoms): 8 s on 16 vCPUs (Intel Xeon)."]}